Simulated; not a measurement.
{"property": "segregation of a dopant, solute or vacancy to a planar fault", "host": "InP", "host_structure": "zinc-blende", "fault": "coherent twin boundary on (1 1 1)", "guest": "Tl on a site of In, neutral", "series": ["Guests on sites of In at the coherent twin boundary on (1 1 1) in zinc-blende InP"], "definition": "A segregation energy is that of the cell with the guest at a site, less that with it at the reference, 8.2 Å from the fault's middle. A negative one means that the fault binds the guest. The twin is a rotated one, which keeps the crystal's polarity. The record is for this charge alone, which needn't be the stable one.", "method": "r²SCAN in VASP 6.6.1, with plane waves and PAW, in a fixed periodic cell of 240 sites, in which the faults lie 17 Å apart and the guest 14.6 Å from its images. The learned potential PET-MAD, which knows no charge, relaxed 20 starts, with the guest or its neighbours pushed off each site. r²SCAN relaxed every atom, from each ideal site, shaken and without symmetry. It took the PAW files P, In and Tl_d, and our own optimiser moved the atoms. Any Bader charges are critic2's, on VASP's grid, and any moments are within the PAW spheres. The plane waves had a cutoff of 350 eV, with Gaussian smearing of 0.01 eV, and energies are taken to zero width. The k-mesh was 2×2×1, shifted off Γ. Each final structure was run with and without spin, unless it had closed shells and a gap of over 0.4 eV, and the lower state kept. HSE06 and PBEsol repeated the main sites as single points on r²SCAN's structures, at 350 and 350 eV. The structures were scaled by 0.998 for PBEsol, which brings the pure host to that functional's own volume. HSE06 began from r²SCAN's spin, at the one k-point (¼, ¼, ¼) and with a coarser grid for the orbitals, and its energies add r²SCAN's change from those to its own mesh and grid. There is no spin–orbit coupling, and no vibration or temperature. Neighbours are listed out to 3.14 Å, or to 1.22 times the nearest one's distance if that is more. The clean fault's and the perfect crystal's values are from smaller cells, with their own meshes and cutoffs.", "known_errors": "No segregation energy has been checked against a measurement. Wider or longer cells moved ten guests' energies by 0.003 eV (3%) on average, and at most by 0.019. A search with about three times the starts, and harder shakes, changed one of 32 cases drawn at random by over 0.01 eV: an interstitial H, by 0.08. None of those guests had a lone pair. Any checks and tests that are quoted were made in another program, our DFT code, on like cells. On 33 cases in semiconductors, the two programs' segregation energies differed on average by 0.005 eV (2%) in r²SCAN and 0.004 (2%) in HSE06, and at most by 0.04 of 1.5 eV.", "segregation_energy_on_the_site_nearest_the_fault's_middle_eV": {"r2SCAN": -0.001, "HSE06": -0.001, "PBEsol": 0.0}, "agreement": "Every method is within 0.01 of zero.", "sites": [{"height_ang": -1.29, "segregation_energy_eV": {"r2SCAN": -0.001, "HSE06": -0.001, "PBEsol": 0.0}, "r2SCAN": {"without_the_guest": {"stacking": "hexagonal", "neighbours_ang": "3 P at 2.576, 1 P at 2.582"}, "neighbours_ang": "4 P at 2.609", "move_off_the_site_ang": 0.0, "bader_charge_e": 0.5, "gap_on_a_mesh_that_misses_the_band_edges_eV": 1.72}}, {"height_ang": 2.15, "segregation_energy_eV": {"r2SCAN": 0.009, "HSE06": 0.009, "PBEsol": 0.009}, "r2SCAN": {"without_the_guest": {"stacking": "cubic", "neighbours_ang": "4 P at 2.574"}, "neighbours_ang": "4 P at 2.605", "move_off_the_site_ang": 0.01, "bader_charge_e": 0.6, "gap_on_a_mesh_that_misses_the_band_edges_eV": 1.72}}, {"height_ang": -4.73, "segregation_energy_eV": {"r2SCAN": 0.001}, "r2SCAN": {"without_the_guest": {"stacking": "cubic", "neighbours_ang": "4 P at 2.575"}, "neighbours_ang": "4 P at 2.606", "move_off_the_site_ang": 0.01, "bader_charge_e": 0.5, "gap_on_a_mesh_that_misses_the_band_edges_eV": 1.71}}, {"height_ang": 5.58, "segregation_energy_eV": {"r2SCAN": 0.0}, "r2SCAN": {"without_the_guest": {"stacking": "cubic", "neighbours_ang": "4 P at 2.575"}, "neighbours_ang": "4 P at 2.606", "move_off_the_site_ang": 0.0, "bader_charge_e": 0.5, "gap_on_a_mesh_that_misses_the_band_edges_eV": 1.71}}, {"height_ang": -8.16, "role": "the reference", "stands_at_eV": 0.0, "r2SCAN": {"without_the_guest": {"stacking": "cubic", "neighbours_ang": "4 P at 2.575"}, "neighbours_ang": "4 P at 2.606", "move_off_the_site_ang": 0.0, "bader_charge_e": 0.5, "gap_on_a_mesh_that_misses_the_band_edges_eV": 1.71}}], "change_in_the_fault's_energy_for_each_percent_of_those_sites_mJ_per_m2": {"about": "It's an estimate for dilute guests spread at random, with no segregation. One part sums the energies on the 3 atomic planes of In nearest the fault, and is uncertain by about 0.2, from the reference alone. The other is from the fault's own stress, as each per cent changes the lattice by +0.014%, taken as alike along all axes.", "r2SCAN": 0.1, "its_parts": {"from_the_sites": 0.1, "from_the_lattice": 0.0}}, "relaxation_volume_at_the_reference_from_the_cell's_pressure_r2SCAN_ang3": 2.1, "clean_fault_r2SCAN": {"energy_mJ_per_m2": 8.3, "expansion_along_the_normal_ang": 0.007, "volume_for_each_site_ang3": 26.29}, "perfect_crystal_r2SCAN": {"space_group": "F-43m (216)", "unstrained_cell_to_which_the_indices_refer": {"a_ang": 5.946, "b_ang": 5.946, "c_ang": 5.946, "alpha": 90.0, "beta": 90.0, "gamma": 90.0}, "bulk_modulus_at_fixed_shape_and_sites_GPa": 70, "unstrained_gap_on_its_own_denser_mesh_eV": 0.94}, "structures_r2SCAN": {"about": "The atoms are those nearest the guest, in Å from it, with z along the fault's normal.", "cell_ang": [[12.614, -7.283, 0.0], [0.0, 14.566, 0.0], [0.0, 0.0, 34.347]], "at_a_height_of_-1.29_ang": ["Tl 0.000 0.000 0.000", "P 2.128 1.229 -0.873", "P 0.001 -2.457 -0.873", "P -2.128 1.228 -0.875", "P -0.001 -0.001 2.612", "In 2.106 3.648 0.002", "In 4.212 0.000 0.002", "In -2.105 -3.647 0.001", "In -4.212 0.001 0.001", "In -2.107 3.647 0.001", "In 2.106 -3.649 0.002", "In 2.105 1.217 -3.444", "In -0.001 -2.431 -3.444", "In 2.106 1.216 3.446", "In 0.000 -2.433 3.446", "In -2.107 1.217 -3.446", "In -2.108 1.216 3.445"], "at_the_reference": ["Tl 0.000 0.000 0.000", "P 2.128 1.227 -0.868", "P 0.000 0.000 2.606", "P 0.000 -2.457 -0.867", "P -2.128 1.227 -0.871", "In 2.105 3.648 0.000", "In -2.107 -3.647 0.001", "In -0.002 -2.430 -3.440", "In 2.107 -3.648 0.001", "In -2.107 3.647 0.000", "In 2.104 1.218 -3.441", "In 4.213 0.000 0.001", "In -2.107 -1.217 3.439", "In 2.106 -1.217 3.440", "In -4.213 0.000 0.001", "In 0.000 2.433 3.440", "In -2.108 1.217 -3.442"]}, "run_times": ["r²SCAN relaxation of the perfect crystal, in VASP (2 atoms): 128 s on 16 vCPUs (AMD EPYC).", "r²SCAN relaxation of a fault, with single points of it and of the perfect crystal, in VASP (20 atoms): 197 s on 32 vCPUs (AMD EPYC).", "a search of a guest's sites and forms on the learned potential PET-MAD (240 atoms): 86 s on 16 vCPUs (AMD EPYC).", "r²SCAN runs of the wide cell without a guest, in VASP, 2 runs (240 atoms): 957 to 3,933 s each on 32 vCPUs (AMD EPYC).", "r²SCAN relaxation and single point of a guest at one site, in VASP, 5 runs (240 atoms): 1,592 to 2,530 s each on 32 vCPUs (AMD EPYC, Intel Xeon).", "HSE06 single points on r²SCAN's structures, in VASP, 3 runs (240 atoms): 6,365 to 7,232 s each on 32 vCPUs (AMD EPYC).", "PBEsol search for the perfect crystal's volume, in VASP (2 atoms): 20 s on 16 vCPUs (AMD EPYC).", "PBEsol single points on r²SCAN's structures, in VASP, 3 runs (240 atoms): 361 to 448 s each on 32 vCPUs (AMD EPYC, Intel Xeon)."]}